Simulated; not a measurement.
{"material": "Immm Sr₂PdO₃(001) on Fm-3m CaF₂(110)", "family": "junctions of semiconductors and insulators", "design": {"substrate": "CaF2", "film": "Sr2PdO3", "fit": 1}, "method": "One abrupt interface between two stoichiometric slabs in vacuum, at 0 K, with the film strained to the substrate. Indices are on the axes of each space group's standard setting. Each crystal was relaxed beforehand in r²SCAN+rVV10 in VASP. The learned potential PET-MAD ranked its faces and endings, and with D3 chose the arrangement, and but for magnetic metals and some other magnets set the film's thinning and inner displacements and each slab's far face, which DFT holds as they are. r²SCAN+rVV10 in our DFT code (PAW, 480 eV, dipole correction) relaxed up to 6 Å on each side of the interface, and the same atoms of each slab alone, for up to three pairs of endings. The values are those of the pair with the highest work of separation less the cost of its two cuts, which is the potential's less what the bare slabs gain in DFT. Band edges are those of the unstrained bulk crystals in HSE06, plus any spin–orbit shift from r²SCAN in VASP, lined up by the atoms' potentials in each slab's middle, and followed to the interface along any field there.", "check_against_measurements": {"summary": "The valence offsets were compared with published measurements on 103 pairs, whatever face was measured, and the conduction offsets on 40, many of them derived from measured gaps. They were 0.91 and 0.93 eV off (root mean square). Half of the valence offsets were within 0.38 eV, but 19 missed by over 1 eV, and the worst by 3.9 eV. Sorted afterwards, those with a face that is said to be made neutral by a partly filled plane, or with a warning of a field, did no better than predicting no change, and those with a gap of over 6 eV were about 1.2 eV off. The work and the dipole are unchecked. About a fifth of the library was added after this comparison: most of its magnets, ordered alloys and semimetals, every crystal of over 24 atoms, and those with Pr, Nd or a noble gas.", "properties": {"valence offset": {"bar": "missed, with a mean error in a change of 0.92 eV, against a bar of 0.35 and 1.76 for predicting no change", "least_change_taken_as_resolved": "0.95 eV"}, "conduction offset": {"bar": "missed, with a mean error in a change of 0.70 eV, against a bar of 0.35 and 1.42 for predicting no change", "least_change_taken_as_resolved": "0.95 eV"}}}, "known_limit": "Our DFT code often warns that a k-mesh, which is shifted off Γ, lacks the crystal's symmetry. For 107 bulk crystals with that warning, the HSE06 gaps were within 0.1 eV of VASP's. Its effect on the slabs is untested.", "warnings": ["Nothing tests how far the two crystals would react in time, or whether this interface could be grown. Other faces, endings or oxygen contents can give very different values."], "substrate": {"formula": "CaF2", "space_group": "Fm-3m", "lattice_lengths_A": [5.427, 5.427, 5.427], "face": "(110)", "cells_in_the_ending": 1, "outer_planes_before_relaxing": "CaF₂, CaF₂ at 1.9 Å", "on_the_relaxed_bare_face": "each element's outermost atom lies at a depth of 0.0 Å for F and 0.2 Å for Ca", "hse06_gap_eV": 9.49, "r2scan_rvv10_gap_without_spin_orbit_coupling_eV": 7.94, "spin_orbit_coupling_included": false, "bare_ionisation_energy_eV": 8.77, "bare_electron_affinity_eV": -0.72}, "film": {"formula": "Sr2PdO3", "space_group": "Immm", "lattice_lengths_A": [3.518, 3.992, 12.779], "face": "(001)", "cells_in_the_ending": 1, "outer_planes_before_relaxing": "SrO, PdO at 2.0 Å", "on_the_relaxed_bare_face": "each element's outermost atom lies at a depth of 0.0 Å for O, 0.2 Å for Sr and 2.1 Å for Pd", "note": "The lattice lengths are the unstrained crystal's, and the bare levels the strained film's.", "hse06_gap_eV": 2.03, "r2scan_rvv10_gap_without_spin_orbit_coupling_eV": 0.57, "spin_orbit_coupling_included": true, "bare_ionisation_energy_eV": 3.83, "bare_electron_affinity_eV": 1.8}, "fit": "3 cells of Sr₂PdO₃(001) on 2 of CaF₂(110), with [010] along [1-10], in 41.6 Å² and 132 atoms; the film is strained by +2.8% and −3.9% in the plane and +0.9% along its normal", "values": {"valence_offset_eV": 4.4, "conduction_offset_eV": -3.07, "work_of_separation_J_per_m2": 1.27, "shortest_distance_across_A": 2.33, "interface_dipole_eV": -0.55, "alignment": "straddling (type I), with the lower conduction edge in Sr₂PdO₃ and the higher valence edge in Sr₂PdO₃"}, "standard_errors": {}, "definitions": {"valence_offset_eV": "The film's valence edge less the substrate's.", "conduction_offset_eV": "The film's conduction edge less the substrate's.", "work_of_separation_J_per_m2": "The energy to part the interface into two relaxed slabs, with the film still strained.", "shortest_distance_across_A": "The shortest distance between an atom of the substrate and one of the film.", "interface_dipole_eV": "How far joining raises the film's levels against the substrate's, from where a common vacuum level puts them."}, "search": ["the learned potential PET-MAD, with D3's dispersion, relaxed 32 placings, and has a work of separation of 1.42 J/m² for this one", "CaF₂ ends, before relaxing and in one cell of its face, in CaF₂, CaF₂ at 1.9 Å", "Sr₂PdO₃ ends, before relaxing and in one cell of its face, in SrO, PdO at 2.0 Å"], "other_endings": [], "bonding": "shortest distance across 2.33 Å (O–Ca, the film's atom first); contacts within 1.17 times their covalent radii and 0.7 Å of both atoms' shortest: O–Ca 4.8 per nm² at 2.33–2.34 Å, Sr–F 9.6 per nm² at 2.46–2.59 Å", "structure": {"cell_A": [[3.837, 0.0, 0.0], [0.0, 10.854, 0.0], [0.0, 0.0, 57.6]], "symbols": "Ca F F Ca F F Ca F F Ca F F Ca F F Ca F F Ca F F Ca F F Ca F F Ca F F Ca F F Ca F F Ca F F Ca F F Ca F F Ca F F Ca F F Ca F F Ca F F Ca F F O Sr Pd O Sr O O Sr Pd O Sr O O Sr Pd O Sr O O Sr Pd O Sr O O Sr Pd O Sr O O Sr Pd O Sr O O Sr Pd O Sr O O Sr Pd O Sr O O Sr Pd O Sr O O Sr Pd O Sr O O Sr Pd O Sr O O Sr Pd O Sr O", "substrate_atoms": 60, "positions_from_the_learned_potential_A": [[1.92, 2.71, 7.48], [0.0, 4.0, 7.3], [0.0, 1.43, 7.29], [0.0, 10.85, 9.15], [1.92, 1.35, 9.26], [1.92, 4.08, 9.26], [1.92, 2.71, 11.18], [0.0, 4.07, 11.14], [0.0, 1.35, 11.14], [0.0, 0.0, 13.07], [1.92, 1.36, 13.07], [1.92, 4.07, 13.07], [1.92, 2.71, 14.99], [0.0, 4.07, 14.99], [0.0, 1.36, 14.99], [0.0, 0.0, 16.91], [1.92, 1.36, 16.91], [1.92, 4.07, 16.91], [1.92, 2.71, 18.83], [0.0, 4.07, 18.83], [0.0, 1.36, 18.83], [0.0, 0.03, 20.71], [1.92, 1.38, 20.81], [1.92, 4.05, 20.81], [1.92, 2.71, 22.76], [3.84, 4.08, 22.74], [3.84, 1.35, 22.73], [3.84, 10.71, 24.49], [1.92, 1.22, 24.7], [1.92, 4.2, 24.7], [1.92, 8.14, 7.48], [0.0, 9.43, 7.3], [0.0, 6.85, 7.29], [0.0, 5.43, 9.15], [1.92, 6.78, 9.26], [1.92, 9.5, 9.26], [1.92, 8.14, 11.18], [0.0, 9.5, 11.14], [0.0, 6.78, 11.14], [0.0, 5.43, 13.07], [1.92, 6.78, 13.07], [1.92, 9.5, 13.07], [1.92, 8.14, 14.99], [0.0, 9.5, 14.99], [0.0, 6.78, 14.99], [0.0, 5.43, 16.91], [1.92, 6.78, 16.91], [1.92, 9.5, 16.91], [1.92, 8.14, 18.83], [0.0, 9.5, 18.83], [0.0, 6.78, 18.83], [3.84, 5.4, 20.71], [1.92, 6.76, 20.74], [1.92, 9.52, 20.74], [1.92, 8.14, 22.6], [3.84, 9.47, 22.62], [3.84, 6.81, 22.62], [3.84, 5.57, 24.49], [1.92, 6.84, 24.56], [1.92, 9.43, 24.58], [1.92, 0.88, 50.31], [3.84, 2.61, 50.16], [1.92, 0.9, 48.25], [3.84, 0.6, 48.29], [3.83, 9.84, 46.36], [1.92, 0.86, 46.19], [3.83, 9.9, 43.89], [1.92, 0.8, 43.72], [3.83, 9.95, 41.82], [1.91, 9.67, 41.83], [1.92, 0.8, 39.92], [3.83, 9.9, 39.75], [1.92, 0.86, 37.44], [3.83, 2.61, 37.28], [1.91, 0.9, 35.37], [3.83, 0.62, 35.39], [3.84, 9.84, 33.48], [1.92, 0.86, 33.31], [3.84, 9.89, 30.96], [1.92, 0.78, 30.86], [3.84, 9.96, 28.88], [1.92, 9.64, 28.82], [1.92, 0.93, 27.13], [3.84, 2.7, 27.06], [1.92, 4.5, 50.31], [3.84, 6.23, 50.16], [1.92, 4.52, 48.25], [3.84, 4.22, 48.29], [3.83, 2.6, 46.36], [1.92, 4.47, 46.19], [3.83, 2.67, 43.89], [1.92, 4.42, 43.72], [3.83, 2.71, 41.82], [1.91, 2.43, 41.83], [1.92, 4.42, 39.92], [3.83, 2.67, 39.75], [1.92, 4.48, 37.44], [3.83, 6.22, 37.28], [1.91, 4.52, 35.37], [3.83, 4.24, 35.39], [3.84, 2.61, 33.48], [1.92, 4.47, 33.31], [0.0, 2.67, 31.1], [1.92, 4.45, 30.86], [3.84, 2.72, 29.07], [1.92, 2.47, 29.06], [1.92, 4.34, 27.13], [3.84, 6.24, 26.79], [1.92, 8.11, 50.31], [3.84, 9.85, 50.16], [1.92, 8.13, 48.25], [3.84, 7.84, 48.29], [3.83, 6.22, 46.36], [1.92, 8.09, 46.19], [3.83, 6.28, 43.89], [1.92, 8.03, 43.72], [3.83, 6.33, 41.82], [1.91, 6.05, 41.83], [1.92, 8.04, 39.92], [3.83, 6.28, 39.75], [1.92, 8.09, 37.44], [3.83, 9.84, 37.28], [1.91, 8.14, 35.37], [3.83, 7.86, 35.39], [3.84, 6.23, 33.48], [1.92, 8.09, 33.31], [3.84, 6.31, 30.96], [1.92, 8.03, 30.76], [3.83, 6.33, 28.85], [1.92, 6.06, 28.96], [1.92, 8.11, 26.75], [3.84, 10.06, 26.8]], "relaxed_positions_A": [[1.92, 2.71, 7.48], [0.0, 4.0, 7.3], [0.0, 1.43, 7.29], [0.0, 10.85, 9.15], [1.92, 1.35, 9.26], [1.92, 4.08, 9.26], [1.92, 2.71, 11.18], [0.0, 4.07, 11.14], [0.0, 1.35, 11.14], [0.0, 0.0, 13.07], [1.92, 1.36, 13.07], [1.92, 4.07, 13.07], [1.92, 2.71, 14.99], [0.0, 4.07, 14.99], [0.0, 1.36, 14.99], [0.0, 0.0, 16.91], [1.92, 1.36, 16.91], [1.92, 4.07, 16.91], [1.92, 2.71, 18.83], [0.0, 4.07, 18.83], [0.0, 1.36, 18.83], [-0.0, 0.03, 20.73], [1.92, 1.38, 20.78], [1.92, 4.05, 20.78], [1.92, 2.71, 22.8], [3.84, 4.07, 22.71], [3.84, 1.35, 22.71], [3.84, 10.7, 24.5], [1.92, 1.21, 24.66], [1.92, 4.21, 24.66], [1.92, 8.14, 7.48], [0.0, 9.43, 7.3], [0.0, 6.85, 7.29], [0.0, 5.43, 9.15], [1.92, 6.78, 9.26], [1.92, 9.5, 9.26], [1.92, 8.14, 11.18], [0.0, 9.5, 11.14], [0.0, 6.78, 11.14], [0.0, 5.43, 13.07], [1.92, 6.78, 13.07], [1.92, 9.5, 13.07], [1.92, 8.14, 14.99], [0.0, 9.5, 14.99], [0.0, 6.78, 14.99], [0.0, 5.43, 16.91], [1.92, 6.78, 16.91], [1.92, 9.5, 16.91], [1.92, 8.14, 18.83], [0.0, 9.5, 18.83], [0.0, 6.78, 18.83], [3.84, 5.39, 20.73], [1.92, 6.76, 20.71], [1.92, 9.52, 20.72], [1.92, 8.14, 22.59], [3.84, 9.47, 22.59], [3.84, 6.8, 22.59], [3.84, 5.57, 24.51], [1.92, 6.84, 24.5], [1.92, 9.42, 24.53], [1.92, 0.89, 50.28], [3.84, 2.63, 50.13], [1.92, 0.91, 48.22], [3.84, 0.62, 48.26], [3.83, 9.86, 46.33], [1.92, 0.87, 46.16], [3.84, 9.92, 43.86], [1.92, 0.81, 43.69], [3.83, 9.96, 41.79], [1.91, 9.68, 41.8], [1.92, 0.82, 39.89], [3.84, 9.92, 39.72], [1.92, 0.87, 37.42], [3.84, 2.62, 37.25], [1.92, 0.92, 35.35], [3.83, 0.64, 35.36], [3.84, 9.86, 33.45], [1.92, 0.87, 33.28], [3.84, 9.91, 30.92], [1.92, 0.8, 30.84], [3.84, 9.97, 28.84], [1.92, 9.62, 28.78], [1.92, 0.93, 27.11], [3.84, 2.7, 27.0], [1.92, 4.51, 50.28], [3.84, 6.25, 50.13], [1.92, 4.53, 48.22], [3.84, 4.24, 48.26], [3.83, 2.62, 46.33], [1.92, 4.49, 46.16], [3.84, 2.68, 43.86], [1.92, 4.43, 43.69], [3.83, 2.73, 41.79], [1.91, 2.45, 41.8], [1.92, 4.43, 39.89], [3.84, 2.68, 39.72], [1.92, 4.49, 37.42], [3.84, 6.24, 37.25], [1.92, 4.54, 35.35], [3.83, 4.26, 35.36], [3.84, 2.62, 33.45], [1.92, 4.49, 33.28], [-0.0, 2.69, 31.07], [1.92, 4.45, 30.84], [3.84, 2.74, 29.03], [1.92, 2.46, 29.02], [1.92, 4.33, 27.12], [3.84, 6.25, 26.74], [1.92, 8.13, 50.28], [3.84, 9.87, 50.13], [1.92, 8.15, 48.22], [3.84, 7.85, 48.26], [3.83, 6.24, 46.33], [1.92, 8.11, 46.16], [3.84, 6.3, 43.86], [1.92, 8.05, 43.69], [3.83, 6.35, 41.79], [1.91, 6.07, 41.8], [1.92, 8.05, 39.89], [3.84, 6.3, 39.72], [1.92, 8.11, 37.42], [3.84, 9.86, 37.25], [1.92, 8.15, 35.35], [3.83, 7.87, 35.36], [3.84, 6.24, 33.45], [1.92, 8.11, 33.28], [3.84, 6.33, 30.92], [1.92, 8.04, 30.75], [3.84, 6.36, 28.82], [1.92, 6.04, 28.91], [1.92, 8.1, 26.75], [3.84, 10.05, 26.74]], "largest_force_eV_per_A": 0.025}, "run_times": ["structure search with the learned potential PET-MAD and D3 (132 atoms): 364 s on 16 vCPUs (AMD EPYC).", "r²SCAN+rVV10 potentials and edges of a bulk crystal in our DFT code, 2 runs (3 to 6 atoms): 5 to 9 s each on 16 vCPUs (AMD EPYC, Intel Xeon).", "HSE06 band edges of a bulk crystal in our DFT code, 2 runs (3 to 6 atoms): 5 to 12 s each on 16 vCPUs (AMD EPYC, Intel Xeon).", "r²SCAN+rVV10 relaxation of a slab in our DFT code, 3 runs (60 to 132 atoms): 46 to 649 s each on 16 vCPUs (AMD EPYC, Intel Xeon).", "r²SCAN+rVV10 single point of a slab in our DFT code, 3 runs (60 to 132 atoms): 48 to 155 s each on 16 vCPUs (AMD EPYC, Intel Xeon)."]}